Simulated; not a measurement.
{"series": "Selective deposition: each precursor on a layer of BuNH₂ [butylamine] on amorphous HfO₂ with 6.7 OH per nm²", "what_changes": "the precursor", "about": "These values are gathered from the members' own records, and the series may have further members that aren't given here. A pair of members is compared in the methods that have both. The methods disagree on it if two put it in opposite orders, each by more than any stated margin, and it's otherwise too close to tell if one is within that margin. Signs are counted likewise. A percentage is null where the mean size is within the margin. Agreement between methods doesn't show that they're right.", "quantities": [{"quantity": "the whole precursor's adsorption energy on the full layer, in eV", "methods_and_checks": ["Plane-wave PAW DFT on slabs in the DFT code. Learned potentials proposed the structures, r²SCAN+rVV10 converged them, and any other method is a single point on those. Energies have no zero-point terms. Each member has the fastest of its searched reactions, by transition-state theory at 250 °C and 10 Pa, so the sort can change along the series. A product can fall back until its by-product leaves, or until a further step uses it up, which is assumed to take a second. An H atom that splits off an arriving molecule on a metal is assumed not to return. The layer is one packing in a small periodic cell, on an ideal slab, and a missing molecule repeats in every cell. A real layer has a range of gaps, and boundaries and dirt, and can spread aside to make room. A co-reactant can also change it, as by hydrolysing a silane's remaining ligands. So these numbers don't say whether a real film grows. No barrier in a layer has been checked against a measurement. Forty cases on layers were searched again, from another seed and with twice the effort. In r²SCAN+rVV10, 76 bound states moved by 0.06 eV on average (5% of the binding), and three were lower by 0.2 to 0.9 eV. 126 reactions' tops moved by 0.15 eV (13% of their mean distance from the gas's level): 12 were lower by 0.2 to 1.3 eV, and 14 higher by 0.2 to 1.0. So the fastest rate at 250 °C moved over a hundredfold on 17 of 75 faces. Both searches share their potentials and their rules for sites, and can miss the same path. These are calculated steps on ideal slabs, and no forecast of whether or where a film grows, even where the methods agree. A rule that we built on such steps called 22 of 50 published cases of selective deposition rightly (44%), where always saying “no selectivity” gets 25."], "members": [{"member": "Hf(NMe₂)₄ [tetrakis(dimethylamido)hafnium]", "r²SCAN+rVV10": -0.74, "rev-vdW-DF2": -0.64, "optB88-vdW": -1.02, "HSE06-D3(BJ)": -0.78, "ωB97M-V": -0.85}, {"member": "HfCl₄ [hafnium tetrachloride]", "note": "It binds more strongly beyond a barrier to its entry.", "r²SCAN+rVV10": -0.78, "rev-vdW-DF2": -0.48, "optB88-vdW": -0.75, "HSE06-D3(BJ)": -0.93, "ωB97M-V": -0.99}, {"member": "HfCp(NMe₂)₃ [(cyclopentadienyl)tris(dimethylamido)hafnium]", "r²SCAN+rVV10": -0.84, "rev-vdW-DF2": -0.75, "optB88-vdW": -1.12, "HSE06-D3(BJ)": -0.84, "ωB97M-V": -1.0}], "agreement": {"margin": 0.1, "all methods": {"on_each_member's_sign": {"agree": 3, "disagree": 0}, "on_each_pair's_order": {"agree": 0, "disagree": 1, "too_close_to_tell": 2}}, "rev-vdW-DF2 against r²SCAN+rVV10": {"on_each_member's_sign": {"agree": 3, "disagree": 0}, "on_each_pair's_order": {"agree": 0, "disagree": 0, "too_close_to_tell": 3}, "mean_difference": 0.163, "mean_absolute_difference_as_percent_of_the_mean_size": 20.8, "mean_absolute_difference_in_changes_between_members_as_percent_of_their_mean_size": null}, "optB88-vdW against r²SCAN+rVV10": {"on_each_member's_sign": {"agree": 3, "disagree": 0}, "on_each_pair's_order": {"agree": 0, "disagree": 0, "too_close_to_tell": 3}, "mean_difference": -0.177, "mean_absolute_difference_as_percent_of_the_mean_size": 25.0, "mean_absolute_difference_in_changes_between_members_as_percent_of_their_mean_size": null}, "HSE06-D3(BJ) against r²SCAN+rVV10": {"on_each_member's_sign": {"agree": 3, "disagree": 0}, "on_each_pair's_order": {"agree": 0, "disagree": 0, "too_close_to_tell": 3}, "mean_difference": -0.0633, "mean_absolute_difference_as_percent_of_the_mean_size": 8.1, "mean_absolute_difference_in_changes_between_members_as_percent_of_their_mean_size": null}, "ωB97M-V against r²SCAN+rVV10": {"on_each_member's_sign": {"agree": 3, "disagree": 0}, "on_each_pair's_order": {"agree": 0, "disagree": 0, "too_close_to_tell": 3}, "mean_difference": -0.16, "mean_absolute_difference_as_percent_of_the_mean_size": 20.3, "mean_absolute_difference_in_changes_between_members_as_percent_of_their_mean_size": null}}}, {"quantity": "the energy of the fastest reaction's top on the full layer, from the reactants, in eV"}, {"quantity": "the whole precursor's adsorption energy on the layer with one molecule missing, in eV", "methods_and_checks": ["Plane-wave PAW DFT on slabs in the DFT code. Learned potentials proposed the structures, r²SCAN+rVV10 converged them, and any other method is a single point on those. Energies have no zero-point terms. Each member has the fastest of its searched reactions, by transition-state theory at 250 °C and 10 Pa, so the sort can change along the series. A product can fall back until its by-product leaves, or until a further step uses it up, which is assumed to take a second. An H atom that splits off an arriving molecule on a metal is assumed not to return. The layer is one packing in a small periodic cell, on an ideal slab, and a missing molecule repeats in every cell. A real layer has a range of gaps, and boundaries and dirt, and can spread aside to make room. A co-reactant can also change it, as by hydrolysing a silane's remaining ligands. So these numbers don't say whether a real film grows. No barrier in a layer has been checked against a measurement. Forty cases on layers were searched again, from another seed and with twice the effort. In r²SCAN+rVV10, 76 bound states moved by 0.06 eV on average (5% of the binding), and three were lower by 0.2 to 0.9 eV. 126 reactions' tops moved by 0.15 eV (13% of their mean distance from the gas's level): 12 were lower by 0.2 to 1.3 eV, and 14 higher by 0.2 to 1.0. So the fastest rate at 250 °C moved over a hundredfold on 17 of 75 faces. Both searches share their potentials and their rules for sites, and can miss the same path. These are calculated steps on ideal slabs, and no forecast of whether or where a film grows, even where the methods agree. A rule that we built on such steps called 22 of 50 published cases of selective deposition rightly (44%), where always saying “no selectivity” gets 25."], "members": [{"member": "Hf(NMe₂)₄ [tetrakis(dimethylamido)hafnium]", "r²SCAN+rVV10": -0.89, "rev-vdW-DF2": -0.76, "optB88-vdW": -1.13, "HSE06-D3(BJ)": -0.91, "ωB97M-V": -0.96}, {"member": "HfCl₄ [hafnium tetrachloride]", "r²SCAN+rVV10": -2.02, "rev-vdW-DF2": -1.71, "optB88-vdW": -1.95, "HSE06-D3(BJ)": -2.23, "ωB97M-V": -2.25}, {"member": "HfCp(NMe₂)₃ [(cyclopentadienyl)tris(dimethylamido)hafnium]", "r²SCAN+rVV10": -0.81, "rev-vdW-DF2": -0.72, "optB88-vdW": -1.08, "HSE06-D3(BJ)": -0.85, "ωB97M-V": -0.94}], "agreement": {"margin": 0.1, "all methods": {"on_each_member's_sign": {"agree": 3, "disagree": 0}, "on_each_pair's_order": {"agree": 2, "disagree": 0, "too_close_to_tell": 1}}, "rev-vdW-DF2 against r²SCAN+rVV10": {"on_each_member's_sign": {"agree": 3, "disagree": 0}, "on_each_pair's_order": {"agree": 2, "disagree": 0, "too_close_to_tell": 1}, "mean_difference": 0.177, "mean_absolute_difference_as_percent_of_the_mean_size": 14.2, "mean_absolute_difference_in_changes_between_members_as_percent_of_their_mean_size": 18.2}, "optB88-vdW against r²SCAN+rVV10": {"on_each_member's_sign": {"agree": 3, "disagree": 0}, "on_each_pair's_order": {"agree": 2, "disagree": 0, "too_close_to_tell": 1}, "mean_difference": -0.147, "mean_absolute_difference_as_percent_of_the_mean_size": 15.6, "mean_absolute_difference_in_changes_between_members_as_percent_of_their_mean_size": 28.1}, "HSE06-D3(BJ) against r²SCAN+rVV10": {"on_each_member's_sign": {"agree": 3, "disagree": 0}, "on_each_pair's_order": {"agree": 2, "disagree": 0, "too_close_to_tell": 1}, "mean_difference": -0.09, "mean_absolute_difference_as_percent_of_the_mean_size": 7.3, "mean_absolute_difference_in_changes_between_members_as_percent_of_their_mean_size": 15.7}, "ωB97M-V against r²SCAN+rVV10": {"on_each_member's_sign": {"agree": 3, "disagree": 0}, "on_each_pair's_order": {"agree": 2, "disagree": 0, "too_close_to_tell": 1}, "mean_difference": -0.143, "mean_absolute_difference_as_percent_of_the_mean_size": 11.6, "mean_absolute_difference_in_changes_between_members_as_percent_of_their_mean_size": 13.2}}}, {"quantity": "the energy of the fastest reaction's top on the layer with one molecule missing, from the reactants, in eV"}]}